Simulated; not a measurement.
{"property": "segregation of a dopant, solute or vacancy to a planar fault", "host": "Si", "host_structure": "hexagonal-diamond", "fault": "I3 (T2) stacking fault on (0 0 0 1)", "guest": "interstitial He, neutral", "series": ["Interstitials at the I3 (T2) stacking fault on (0 0 0 1) in hexagonal-diamond Si"], "definition": "A segregation energy is that of the cell with the guest at a site, less that with it at the reference, 12.7 Å from the fault's middle. A negative one means that the fault binds the guest. The record is for this charge alone, which needn't be the stable one.", "method": "r²SCAN in VASP 6.6.1, with plane waves and PAW, in a fixed periodic cell of 240 sites, in which the faults lie 32 Å apart and the guest 13.3 Å from its images. The learned potential PET-MAD, which knows no charge, relaxed 18 starts, in the empty spheres and bonds near the fault and far from it. r²SCAN relaxed every atom from 7 starts, among them the potential's lowest forms, shaken and without symmetry. It took the PAW files Si and He, and our own optimiser moved the atoms. Any Bader charges are critic2's, on VASP's grid, and any moments are within the PAW spheres. The plane waves had a cutoff of 520 eV, with Gaussian smearing of 0.01 eV, and energies are taken to zero width. The k-mesh was 2×2×1, shifted off Γ. Each final structure was run with and without spin, unless it had closed shells and a gap of over 0.4 eV, and the lower state kept. HSE06 and PBEsol repeated the main sites as single points on r²SCAN's structures, at 520 and 520 eV. The structures were scaled by 0.999 for PBEsol, which brings the pure host to that functional's own volume. HSE06 began from r²SCAN's spin, at the one k-point (¼, ¼, ¼) and with a coarser grid for the orbitals, and its energies add r²SCAN's change from those to its own mesh and grid. There is no spin–orbit coupling, and no vibration or temperature. Neighbours are listed out to 2.87 Å, or to 1.22 times the nearest one's distance if that is more. The clean fault's and the perfect crystal's values are from smaller cells, with their own meshes and cutoffs.", "known_errors": "No segregation energy has been checked against a measurement. Wider or longer cells moved ten guests' energies by 0.003 eV (3%) on average, and at most by 0.019. A search with about three times the starts, and harder shakes, changed one of 32 cases drawn at random by over 0.01 eV: an interstitial H, by 0.08. None of those guests had a lone pair. Any checks and tests that are quoted were made in another program, our DFT code, on like cells. On 33 cases in semiconductors, the two programs' segregation energies differed on average by 0.005 eV (2%) in r²SCAN and 0.004 (2%) in HSE06, and at most by 0.04 of 1.5 eV.", "segregation_energy_on_the_lowest_site_found_in_or_beside_the_fault_eV": {"r2SCAN": -0.003, "HSE06": -0.003, "PBEsol": -0.003}, "agreement": "Every method is within 0.01 of zero.", "sites": [{"height_ang": 0.0, "segregation_energy_eV": {"r2SCAN": -0.003, "HSE06": -0.003, "PBEsol": -0.003}, "r2SCAN": {"neighbours_ang": "6 Si at 2.547, 6 Si at 2.964", "bader_charge_e": -0.1, "gap_on_a_mesh_that_misses_the_band_edges_eV": 0.94}}, {"height_ang": -2.77, "segregation_energy_eV": {"r2SCAN": 0.356}, "r2SCAN": {"neighbours_ang": "3 Si at 2.396, 1 Si at 2.401, 3 Si at 2.719, 3 Si at 2.731", "bader_charge_e": -0.1, "gap_on_a_mesh_that_misses_the_band_edges_eV": 0.93}}, {"height_ang": -12.65, "role": "the reference", "stands_at_eV": 0.0, "r2SCAN": {"neighbours_ang": "6 Si at 2.546, 5 Si at 2.965, 1 Si at 2.968", "bader_charge_e": -0.1, "gap_on_a_mesh_that_misses_the_band_edges_eV": 0.92}}, {"height_ang": -15.81, "segregation_energy_eV": {"r2SCAN": 0.0}, "r2SCAN": {"neighbours_ang": "6 Si at 2.546, 6 Si at 2.966", "bader_charge_e": -0.1, "gap_on_a_mesh_that_misses_the_band_edges_eV": 0.92}}], "relaxation_volume_at_the_reference_from_the_cell's_pressure_r2SCAN_ang3": 3.2, "clean_fault_r2SCAN": {"energy_mJ_per_m2": -84.4, "expansion_along_the_normal_ang": -0.052, "volume_for_each_site_ang3": 20.08}, "perfect_crystal_r2SCAN": {"space_group": "P6_3/mmc (194)", "unstrained_cell_to_which_the_indices_refer": {"a_ang": 3.829, "b_ang": 3.829, "c_ang": 6.337, "alpha": 90.0, "beta": 90.0, "gamma": 120.0}, "bulk_modulus_at_fixed_shape_and_sites_GPa": 97, "unstrained_gap_on_its_own_denser_mesh_eV": 0.62}, "structures_r2SCAN": {"about": "The atoms are those nearest the guest, in Å from it, with z along the fault's normal.", "cell_ang": [[11.487, -6.632, 0.0], [0.0, 13.264, 0.0], [0.0, 0.0, 31.632]], "at_a_height_of_0.0_ang": ["He 0.000 0.000 0.000", "Si -1.949 -1.125 -1.194", "Si -1.949 -1.125 1.193", "Si 0.000 2.250 -1.194", "Si 0.000 2.250 1.194", "Si 1.949 -1.125 -1.194", "Si 1.948 -1.125 1.193", "Si 0.000 -2.210 -1.974", "Si 0.000 -2.210 1.974", "Si -1.914 1.106 -1.974", "Si -1.915 1.106 1.974", "Si 1.915 1.106 -1.973", "Si 1.915 1.106 1.973"], "at_the_reference": ["He 0.000 0.000 0.000", "Si 1.948 1.125 1.190", "Si -0.001 -2.250 1.190", "Si -1.949 1.126 1.190", "Si 1.948 1.125 -1.194", "Si 0.000 -2.250 -1.193", "Si -1.949 1.125 -1.194", "Si 1.914 -1.105 1.974", "Si -1.916 -1.105 1.975", "Si -0.001 2.212 1.975", "Si 1.914 -1.105 -1.978", "Si -0.001 2.211 -1.979", "Si -1.915 -1.106 -1.979"]}, "run_times": ["r²SCAN relaxation of the perfect crystal, in VASP (4 atoms): 144 s on 16 vCPUs (AMD EPYC).", "r²SCAN relaxation of a fault, with single points of it and of the perfect crystal, in VASP (20 atoms): 182 s on 32 vCPUs (AMD EPYC).", "a search of a guest's sites and forms on the learned potential PET-MAD (240 atoms): 176 s on 16 vCPUs (AMD EPYC).", "r²SCAN runs of the wide cell without a guest, in VASP, 2 runs (240 atoms): 1,331 to 2,358 s each on 32 vCPUs (AMD EPYC).", "r²SCAN relaxation and single point of a guest at one site, in VASP, 7 runs (241 atoms): 3,742 to 7,626 s each on 32 vCPUs (AMD EPYC, Intel Xeon).", "HSE06 single points on r²SCAN's structures, in VASP, 2 runs (241 atoms): 3,992 to 5,081 s each on 32 vCPUs (AMD EPYC).", "PBEsol search for the perfect crystal's volume, in VASP (4 atoms): 27 s on 16 vCPUs (AMD EPYC).", "PBEsol single points on r²SCAN's structures, in VASP, 2 runs (241 atoms): 549 to 571 s each on 32 vCPUs (AMD EPYC)."]}